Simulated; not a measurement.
{"series": "Adsorption of the compounds MCp2 on 4H-SiC(0001), with one OH on each top Si atom", "what_changes": "the central atom M", "about": "These values are gathered from the members' own records, and the series may have further members that aren't given here. A pair of members is compared in the methods that have both. The methods disagree on it if two put it in opposite orders, each by more than any stated margin, and it's otherwise too close to tell if one is within that margin. Signs are counted likewise. A percentage is null where the mean size is within the margin. Agreement between methods doesn't show that they're right.", "quantities": [{"quantity": "adsorption energy, in eV", "methods_and_checks": ["Plane-wave PAW DFT, with one adsorbate in a periodic slab's cell. A learned potential proposed the poses, r²SCAN+rVV10 relaxed the best, and the other functionals took its lowest structure, which they relaxed again on metals and left as it was elsewhere, so another form may be lower in them. Each value is for the lowest structure found in which the adsorbate stays whole, counted from the clean slab and the free adsorbate, and is negative for binding. A member that reacted in every start, or in effect in its lowest structure, is missing. Reactions weren't searched for and no barrier was calculated, so a member with no remark on a lower product may be only metastable too. Members can also differ in their cell, as each one's coverage shows, and unlike surfaces in their slab's thickness and in how fully they're ended."], "members": [{"member": "MgCp2", "note": "1.0 per nm²; no bond to the surface; its class is unchecked against measurements", "r²SCAN+rVV10": -0.5, "rev-vdW-DF2": -0.42, "RPBE-D3": -0.47, "HSE06-D3": -0.53, "ωB97M-V": -0.56}, {"member": "CoCp2", "note": "1.0 per nm²; no bond to the surface; its class is unchecked against measurements; its own record has a doubt", "r²SCAN+rVV10": -0.53, "rev-vdW-DF2": -0.47, "RPBE-D3": -0.52, "HSE06-D3": -0.54}, {"member": "RuCp2", "note": "1.0 per nm²; no bond to the surface; its class is unchecked against measurements", "r²SCAN+rVV10": -0.55, "rev-vdW-DF2": -0.44, "RPBE-D3": -0.51, "HSE06-D3": -0.58, "ωB97M-V": -0.61}], "agreement": {"margin": 0.05, "all methods": {"on_each_member's_sign": {"agree": 3, "disagree": 0}, "on_each_pair's_order": {"agree": 0, "disagree": 0, "too_close_to_tell": 3}}, "rev-vdW-DF2 against r²SCAN+rVV10": {"on_each_member's_sign": {"agree": 3, "disagree": 0}, "on_each_pair's_order": {"agree": 0, "disagree": 0, "too_close_to_tell": 3}, "mean_difference": 0.0833, "mean_absolute_difference_as_percent_of_the_mean_size": 15.8, "mean_absolute_difference_in_changes_between_members_as_percent_of_their_mean_size": null}, "RPBE-D3 against r²SCAN+rVV10": {"on_each_member's_sign": {"agree": 3, "disagree": 0}, "on_each_pair's_order": {"agree": 0, "disagree": 0, "too_close_to_tell": 3}, "mean_difference": 0.0267, "mean_absolute_difference_as_percent_of_the_mean_size": 5.1, "mean_absolute_difference_in_changes_between_members_as_percent_of_their_mean_size": null}, "HSE06-D3 against r²SCAN+rVV10": {"on_each_member's_sign": {"agree": 3, "disagree": 0}, "on_each_pair's_order": {"agree": 0, "disagree": 0, "too_close_to_tell": 3}, "mean_difference": -0.0233, "mean_absolute_difference_as_percent_of_the_mean_size": 4.4, "mean_absolute_difference_in_changes_between_members_as_percent_of_their_mean_size": null}, "ωB97M-V against r²SCAN+rVV10": {"on_each_member's_sign": {"agree": 2, "disagree": 0}, "on_each_pair's_order": {"agree": 0, "disagree": 0, "too_close_to_tell": 1}, "mean_difference": -0.06, "mean_absolute_difference_as_percent_of_the_mean_size": 11.4, "mean_absolute_difference_in_changes_between_members_as_percent_of_their_mean_size": 0.0}}}]}